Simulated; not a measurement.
{"material": "I-42d ZnSnSb₂(110) on Fm-3m Cs₂TeCl₆(110)", "family": "junctions of semiconductors and insulators", "design": {"substrate": "Cs2TeCl6", "film": "ZnSnSb2", "fit": 1}, "method": "One abrupt interface between two stoichiometric slabs in vacuum, at 0 K, with the film strained to the substrate. Indices are on the axes of each space group's standard setting. Each crystal was relaxed beforehand in r²SCAN+rVV10 in VASP. The learned potential PET-MAD ranked its faces and endings, and with D3 chose the arrangement, and but for magnetic metals and some other magnets set the film's thinning and inner displacements and each slab's far face, which DFT holds as they are. r²SCAN+rVV10 in our DFT code (PAW, 480 eV, dipole correction) relaxed up to 6 Å on each side of the interface, and the same atoms of each slab alone, for up to three pairs of endings. The values are those of the pair with the highest work of separation less the cost of its two cuts, which is the potential's less what the bare slabs gain in DFT. Band edges are those of the unstrained bulk crystals in HSE06, plus any spin–orbit shift from r²SCAN in VASP, lined up by the atoms' potentials in each slab's middle, and followed to the interface along any field there.", "check_against_measurements": {"summary": "The valence offsets were compared with published measurements on 103 pairs, whatever face was measured, and the conduction offsets on 40, many of them derived from measured gaps. They were 0.91 and 0.93 eV off (root mean square). Half of the valence offsets were within 0.38 eV, but 19 missed by over 1 eV, and the worst by 3.9 eV. Sorted afterwards, those with a face that is said to be made neutral by a partly filled plane, or with a warning of a field, did no better than predicting no change, and those with a gap of over 6 eV were about 1.2 eV off. The work and the dipole are unchecked. About a fifth of the library was added after this comparison: most of its magnets, ordered alloys and semimetals, every crystal of over 24 atoms, and those with Pr, Nd or a noble gas.", "properties": {"valence offset": {"bar": "missed, with a mean error in a change of 0.92 eV, against a bar of 0.35 and 1.76 for predicting no change", "least_change_taken_as_resolved": "0.95 eV"}, "conduction offset": {"bar": "missed, with a mean error in a change of 0.70 eV, against a bar of 0.35 and 1.42 for predicting no change", "least_change_taken_as_resolved": "0.95 eV"}}}, "known_limit": "Our DFT code often warns that a k-mesh, which is shifted off Γ, lacks the crystal's symmetry. For 107 bulk crystals with that warning, the HSE06 gaps were within 0.1 eV of VASP's. Its effect on the slabs is untested.", "warnings": ["Nothing tests how far the two crystals would react in time, or whether this interface could be grown. Other faces, endings or oxygen contents can give very different values."], "caution": "Some of these results are doubtful; see the notes after them.", "substrate": {"formula": "Cs2TeCl6", "space_group": "Fm-3m", "lattice_lengths_A": [10.383, 10.383, 10.383], "face": "(110)", "cells_in_the_ending": 1, "outer_planes_before_relaxing": "Cl₂, Cs₂TeCl₂ at 1.8 Å (the cut goes through a plane of Cl₄, and leaves it partly filled, with Cl₂)", "on_the_relaxed_bare_face": "each element's outermost atom lies at a depth of 0.0 Å for Cl, 1.7 Å for Te and 1.9 Å for Cs", "hse06_gap_eV": 3.19, "r2scan_rvv10_gap_without_spin_orbit_coupling_eV": 2.78, "spin_orbit_coupling_included": true, "bare_ionisation_energy_eV": 6.93, "bare_electron_affinity_eV": 3.74}, "film": {"formula": "ZnSnSb2", "space_group": "I-42d", "lattice_lengths_A": [6.287, 6.287, 12.616], "face": "(110)", "cells_in_the_ending": 1, "outer_planes_before_relaxing": "ZnSnSb₂, ZnSnSb₂ at 2.3 Å", "on_the_relaxed_bare_face": "each element's outermost atom lies at a depth of 0.0 Å for Sb, 0.9 Å for Sn and 1.0 Å for Zn", "note": "The lattice lengths are the unstrained crystal's, and the bare levels the strained film's.", "hse06_gap_eV": 0.36, "r2scan_rvv10_gap_without_spin_orbit_coupling_eV": 0.23, "spin_orbit_coupling_included": true, "bare_ionisation_energy_eV": 4.49, "bare_electron_affinity_eV": 4.13}, "fit": "3 cells of ZnSnSb₂(110) on 2 of Cs₂TeCl₆(110), with [1-11] along [1-10], in 152.5 Å² and 210 atoms; the film is strained by −4.7% and −5.0% in the plane and +4.0% along its normal", "values": {"valence_offset_eV": 2.64, "conduction_offset_eV": -0.19, "work_of_separation_J_per_m2": 0.18, "shortest_distance_across_A": 2.49, "interface_dipole_eV": 0.2, "alignment": "straddling (type I), with the lower conduction edge in ZnSnSb₂ and the higher valence edge in ZnSnSb₂"}, "standard_errors": {}, "definitions": {"valence_offset_eV": "The film's valence edge less the substrate's.", "conduction_offset_eV": "The film's conduction edge less the substrate's.", "work_of_separation_J_per_m2": "The energy to part the interface into two relaxed slabs, with the film still strained.", "shortest_distance_across_A": "The shortest distance between an atom of the substrate and one of the film.", "interface_dipole_eV": "How far joining raises the film's levels against the substrate's, from where a common vacuum level puts them."}, "search": ["the learned potential PET-MAD, with D3's dispersion, relaxed 32 placings, and has a work of separation of 0.20 J/m² for this one", "Cs₂TeCl₆ ends, before relaxing and in one cell of its face, in Cl₂, Cs₂TeCl₂ at 1.8 Å (the cut goes through a plane of Cl₄, and leaves it partly filled, with Cl₂)", "ZnSnSb₂ ends, before relaxing and in one cell of its face, in ZnSnSb₂, ZnSnSb₂ at 2.3 Å"], "other_endings": [], "bonding": "shortest distance across 2.49 Å (Sn–Cl, the film's atom first); contacts within 1.17 times their covalent radii and 0.7 Å of both atoms' shortest: Sn–Cl 0.7 per nm² at 2.49 Å, Sb–Cs 2.0 per nm² at 3.78–4.17 Å, Sn–Cs 0.7 per nm² at 4.10 Å", "structure": {"cell_A": [[7.342, 0.0, 0.0], [0.0, 20.766, 0.0], [0.0, 0.0, 56.0]], "symbols": "Cl Cl Cs Cs Te Cl Cl Cl Cl Cl Cl Cs Cs Te Cl Cl Cl Cl Cl Cl Cs Cs Te Cl Cl Cl Cl Cl Cl Cs Cs Te Cl Cl Cl Cl Cl Cl Cs Cs Te Cl Cl Cl Cl Cl Cl Cs Cs Te Cl Cl Cl Cl Cl Cl Cs Cs Te Cl Cl Cl Cl Cl Cl Cs Cs Te Cl Cl Cl Cl Cl Cl Cs Cs Te Cl Cl Cl Cl Cl Cl Cs Cs Te Cl Cl Cl Cl Sb Zn Sn Sb Sb Zn Sn Sb Sb Zn Sn Sb Sb Zn Sn Sb Sb Zn Sn Sb Sb Zn Sn Sb Sb Zn Sn Sb Sb Zn Sn Sb Sb Zn Sn Sb Sb Zn Sn Sb Sb Zn Sn Sb Sb Zn Sn Sb Sb Zn Sn Sb Sb Zn Sn Sb Sb Zn Sn Sb Sb Zn Sn Sb Sb Zn Sn Sb Sb Zn Sn Sb Sb Zn Sn Sb Sb Zn Sn Sb Sb Zn Sn Sb Sb Zn Sn Sb Sb Zn Sn Sb Sb Zn Sn Sb Sb Zn Sn Sb Sb Zn Sn Sb Sb Zn Sn Sb Sb Zn Sn Sb Sb Zn Sn Sb Sb Zn Sn Sb", "substrate_atoms": 90, "positions_from_the_learned_potential_A": [[5.49, 0.0, 7.23], [1.86, 20.77, 7.23], [3.67, 2.47, 9.1], [3.68, 7.91, 9.09], [0.0, 20.77, 8.93], [7.34, 7.82, 8.99], [7.34, 2.56, 9.0], [1.79, 10.38, 10.81], [5.55, 10.38, 10.81], [1.88, 5.19, 10.84], [5.46, 5.19, 10.83], [0.0, 7.79, 12.67], [0.0, 2.6, 12.67], [3.67, 5.19, 12.67], [3.67, 2.64, 12.67], [3.67, 7.74, 12.67], [5.47, 5.19, 14.48], [1.87, 5.19, 14.48], [5.54, 10.38, 14.54], [1.8, 10.38, 14.54], [3.67, 2.6, 16.35], [3.67, 7.79, 16.35], [0.0, 0.0, 16.35], [0.0, 7.83, 16.35], [0.0, 2.55, 16.35], [1.8, 0.0, 18.15], [5.54, 0.0, 18.15], [1.87, 5.19, 18.21], [5.47, 5.19, 18.21], [7.33, 7.84, 19.94], [7.29, 2.67, 19.92], [3.67, 5.25, 20.0], [3.65, 2.69, 20.14], [3.66, 7.81, 19.97], [5.55, 5.33, 21.81], [1.91, 5.33, 21.9], [5.52, 0.11, 22.3], [1.4, 20.75, 21.56], [4.04, 3.02, 23.82], [3.68, 7.91, 23.5], [0.29, 0.07, 23.7], [7.25, 7.91, 23.73], [0.38, 2.58, 23.55], [2.66, 0.03, 24.48], [5.35, 0.78, 26.18], [5.49, 10.38, 7.23], [1.86, 10.38, 7.23], [3.67, 12.85, 9.1], [3.68, 18.3, 9.09], [0.0, 10.38, 8.93], [7.34, 18.2, 8.99], [7.34, 12.94, 9.0], [1.79, 20.76, 10.81], [5.55, 20.76, 10.81], [1.88, 15.57, 10.84], [5.46, 15.57, 10.83], [0.0, 18.17, 12.67], [0.0, 12.98, 12.67], [3.67, 15.57, 12.67], [3.67, 13.02, 12.67], [3.67, 18.12, 12.67], [5.47, 15.57, 14.48], [1.87, 15.57, 14.48], [5.54, 20.77, 14.54], [1.8, 20.77, 14.54], [3.67, 12.98, 16.35], [3.67, 18.17, 16.35], [0.0, 10.38, 16.35], [0.0, 18.22, 16.35], [0.0, 12.93, 16.35], [1.8, 10.38, 18.15], [5.54, 10.38, 18.15], [1.87, 15.57, 18.21], [5.47, 15.57, 18.21], [7.29, 18.09, 19.91], [7.34, 12.96, 19.94], [3.67, 15.54, 19.99], [3.64, 12.99, 20.01], [3.67, 18.11, 20.03], [5.55, 15.45, 21.81], [1.89, 15.52, 21.86], [5.52, 10.5, 21.97], [1.66, 10.41, 21.99], [3.77, 13.02, 23.74], [3.91, 17.91, 23.53], [7.32, 10.45, 23.81], [0.21, 18.3, 23.64], [0.16, 12.97, 23.76], [1.88, 10.26, 25.44], [5.4, 10.7, 25.81], [0.2, 7.62, 48.69], [4.96, 3.18, 47.87], [2.66, 6.59, 47.94], [2.72, 4.01, 48.77], [6.67, 4.13, 46.2], [4.32, 10.44, 46.32], [6.63, 6.9, 46.12], [4.05, 7.88, 45.92], [2.82, 4.33, 43.96], [2.96, 6.89, 43.8], [0.53, 10.36, 43.79], [0.51, 7.61, 43.67], [4.18, 7.61, 41.61], [6.63, 6.89, 41.48], [4.2, 10.36, 41.48], [6.5, 4.34, 41.36], [0.38, 7.8, 39.3], [5.41, 3.43, 39.18], [2.98, 6.9, 39.17], [2.96, 4.15, 39.05], [6.63, 4.15, 36.99], [4.19, 10.35, 36.86], [6.65, 6.9, 36.86], [4.05, 7.8, 36.74], [2.83, 4.34, 34.68], [2.96, 6.89, 34.56], [0.53, 10.36, 34.55], [0.51, 7.61, 34.43], [4.16, 7.6, 32.37], [6.63, 6.93, 32.23], [4.28, 10.35, 32.24], [6.49, 4.36, 32.07], [0.38, 7.99, 30.1], [0.75, 10.56, 29.89], [2.91, 6.89, 29.94], [2.96, 4.12, 29.82], [6.33, 4.12, 27.28], [4.2, 10.34, 27.89], [6.26, 6.7, 28.11], [3.81, 7.8, 27.44], [5.1, 0.7, 48.69], [2.51, 17.02, 47.87], [0.21, 20.44, 47.94], [0.27, 17.85, 48.77], [4.23, 17.97, 46.2], [1.87, 3.52, 46.32], [4.18, 20.74, 46.12], [1.6, 0.96, 45.92], [0.37, 18.17, 43.96], [0.51, 20.73, 43.8], [5.43, 3.44, 43.79], [5.41, 0.69, 43.67], [1.74, 0.68, 41.61], [4.19, 20.73, 41.48], [1.76, 3.44, 41.48], [4.05, 18.18, 41.36], [5.28, 0.88, 39.3], [2.96, 17.27, 39.18], [0.53, 20.74, 39.17], [0.51, 17.99, 39.05], [4.18, 17.99, 36.99], [1.74, 3.43, 36.86], [4.2, 20.74, 36.86], [1.61, 0.88, 36.74], [0.38, 18.18, 34.68], [0.51, 20.73, 34.56], [5.43, 3.44, 34.55], [5.41, 0.69, 34.43], [1.72, 0.68, 32.4], [4.15, 20.66, 32.28], [1.75, 3.43, 32.25], [3.99, 18.08, 32.05], [5.25, 0.92, 30.2], [5.51, 3.48, 29.73], [0.49, 20.72, 29.96], [0.52, 17.94, 29.87], [3.87, 17.84, 27.38], [1.2, 3.19, 28.15], [3.97, 20.55, 27.99], [1.39, 0.7, 27.43], [2.65, 14.54, 48.69], [0.07, 10.1, 47.87], [5.11, 13.52, 47.94], [5.17, 10.93, 48.77], [1.78, 11.05, 46.2], [6.76, 17.36, 46.32], [1.74, 13.82, 46.12], [6.5, 14.8, 45.92], [5.27, 11.25, 43.96], [5.41, 13.81, 43.8], [2.98, 17.28, 43.79], [2.96, 14.53, 43.67], [6.63, 14.53, 41.61], [1.74, 13.81, 41.48], [6.65, 17.28, 41.48], [1.61, 11.26, 41.36], [2.83, 14.72, 39.3], [0.51, 10.35, 39.18], [5.43, 13.82, 39.17], [5.41, 11.07, 39.05], [1.74, 11.07, 36.99], [6.63, 17.27, 36.86], [1.76, 13.82, 36.86], [6.5, 14.72, 36.74], [5.28, 11.26, 34.68], [5.41, 13.81, 34.56], [2.98, 17.28, 34.55], [2.96, 14.53, 34.43], [6.59, 14.54, 32.37], [1.71, 13.86, 32.25], [6.63, 17.29, 32.27], [1.69, 11.29, 32.2], [2.71, 14.38, 29.88], [3.01, 17.15, 29.73], [5.48, 13.93, 29.86], [5.61, 11.15, 29.91], [2.14, 11.96, 28.19], [6.14, 17.01, 28.15], [1.8, 14.56, 27.03], [6.3, 14.56, 27.27]], "relaxed_positions_A": [[5.49, 0.0, 7.23], [1.86, 20.77, 7.23], [3.67, 2.47, 9.1], [3.68, 7.91, 9.09], [0.0, 20.77, 8.93], [7.34, 7.82, 8.99], [7.34, 2.56, 9.0], [1.79, 10.38, 10.81], [5.55, 10.38, 10.81], [1.88, 5.19, 10.84], [5.46, 5.19, 10.83], [0.0, 7.79, 12.67], [0.0, 2.6, 12.67], [3.67, 5.19, 12.67], [3.67, 2.64, 12.67], [3.67, 7.74, 12.67], [5.47, 5.19, 14.48], [1.87, 5.19, 14.48], [5.54, 10.38, 14.54], [1.8, 10.38, 14.54], [3.67, 2.6, 16.35], [3.67, 7.79, 16.35], [0.0, 0.0, 16.35], [0.0, 7.83, 16.35], [0.0, 2.55, 16.35], [1.8, 0.0, 18.15], [5.54, 0.0, 18.15], [1.87, 5.19, 18.21], [5.47, 5.19, 18.21], [7.33, 7.85, 20.03], [7.32, 2.59, 20.1], [3.67, 5.22, 20.01], [3.68, 2.68, 20.1], [3.67, 7.78, 19.94], [5.54, 5.31, 21.78], [1.9, 5.28, 21.85], [5.64, 0.08, 22.5], [1.56, 20.72, 21.66], [4.08, 2.98, 23.87], [3.67, 7.92, 23.51], [0.46, 0.03, 23.97], [7.26, 7.85, 23.71], [0.5, 2.56, 23.77], [2.85, -0.04, 24.55], [5.4, 0.87, 26.27], [5.49, 10.38, 7.23], [1.86, 10.38, 7.23], [3.67, 12.85, 9.1], [3.68, 18.3, 9.09], [0.0, 10.38, 8.93], [7.34, 18.2, 8.99], [7.34, 12.94, 9.0], [1.79, 20.76, 10.81], [5.55, 20.76, 10.81], [1.88, 15.57, 10.84], [5.46, 15.57, 10.83], [0.0, 18.17, 12.67], [0.0, 12.98, 12.67], [3.67, 15.57, 12.67], [3.67, 13.02, 12.67], [3.67, 18.12, 12.67], [5.47, 15.57, 14.48], [1.87, 15.57, 14.48], [5.54, 20.77, 14.54], [1.8, 20.77, 14.54], [3.67, 12.98, 16.35], [3.67, 18.17, 16.35], [0.0, 10.38, 16.35], [0.0, 18.22, 16.35], [0.0, 12.93, 16.35], [1.8, 10.38, 18.15], [5.54, 10.38, 18.15], [1.87, 15.57, 18.21], [5.47, 15.57, 18.21], [7.32, 18.16, 20.08], [7.35, 12.93, 20.03], [3.67, 15.53, 20.0], [3.66, 12.99, 19.97], [3.69, 18.09, 20.03], [5.56, 15.42, 21.77], [1.91, 15.51, 21.86], [5.49, 10.47, 21.89], [1.74, 10.39, 21.89], [3.76, 12.94, 23.78], [4.03, 17.87, 23.57], [7.32, 10.41, 23.75], [0.34, 18.25, 23.89], [0.12, 12.95, 23.73], [1.86, 10.26, 25.39], [5.52, 10.48, 25.6], [0.18, 7.64, 48.66], [4.94, 3.19, 47.84], [2.63, 6.61, 47.91], [2.7, 4.03, 48.74], [6.65, 4.14, 46.17], [4.29, 10.46, 46.29], [6.61, 6.91, 46.09], [4.02, 7.89, 45.89], [2.79, 4.34, 43.93], [2.93, 6.9, 43.77], [0.51, 10.38, 43.76], [0.49, 7.62, 43.64], [4.16, 7.62, 41.58], [6.61, 6.9, 41.45], [4.18, 10.37, 41.45], [6.48, 4.35, 41.33], [0.36, 7.82, 39.27], [5.38, 3.44, 39.15], [2.96, 6.92, 39.14], [2.93, 4.16, 39.02], [6.61, 4.16, 36.96], [4.16, 10.36, 36.83], [6.63, 6.91, 36.83], [4.03, 7.81, 36.7], [2.8, 4.35, 34.64], [2.93, 6.9, 34.53], [0.51, 10.38, 34.52], [0.49, 7.62, 34.39], [4.14, 7.63, 32.33], [6.6, 6.94, 32.21], [4.25, 10.4, 32.22], [6.46, 4.37, 32.04], [0.38, 8.03, 30.08], [0.76, 10.6, 29.86], [2.9, 6.87, 29.93], [2.93, 4.09, 29.79], [6.22, 4.24, 27.23], [4.01, 10.35, 28.12], [6.25, 6.82, 28.07], [3.76, 7.87, 27.43], [5.07, 0.72, 48.66], [2.49, 17.04, 47.84], [0.19, 20.45, 47.91], [0.25, 17.87, 48.74], [4.2, 17.98, 46.17], [1.84, 3.54, 46.29], [4.16, 20.75, 46.09], [1.58, 0.97, 45.89], [0.35, 18.19, 43.93], [0.49, 20.74, 43.77], [5.4, 3.45, 43.76], [5.38, 0.7, 43.64], [1.71, 0.7, 41.58], [4.16, 20.75, 41.45], [1.73, 3.45, 41.45], [4.03, 18.2, 41.33], [5.25, 0.89, 39.27], [2.93, 17.28, 39.15], [0.51, 20.76, 39.14], [0.49, 18.01, 39.02], [4.16, 18.0, 36.96], [1.71, 3.44, 36.83], [4.18, 20.75, 36.83], [1.58, 0.89, 36.7], [0.36, 18.2, 34.64], [0.49, 20.74, 34.53], [5.4, 3.45, 34.52], [5.38, 0.7, 34.39], [1.64, 0.66, 32.29], [4.1, 20.68, 32.26], [1.71, 3.42, 32.23], [3.95, 18.1, 32.01], [5.19, 0.96, 30.14], [5.5, 3.52, 29.71], [0.4, 20.69, 29.84], [0.45, 17.9, 29.78], [3.76, 17.92, 27.34], [1.08, 3.33, 28.14], [3.87, 20.6, 27.95], [1.32, 0.86, 27.35], [2.62, 14.56, 48.66], [0.04, 10.12, 47.84], [5.08, 13.53, 47.91], [5.14, 10.95, 48.74], [1.75, 11.06, 46.17], [6.74, 17.38, 46.29], [1.71, 13.83, 46.09], [6.47, 14.82, 45.89], [5.24, 11.27, 43.93], [5.38, 13.82, 43.77], [2.96, 17.3, 43.76], [2.93, 14.55, 43.64], [6.61, 14.54, 41.58], [1.71, 13.82, 41.45], [6.63, 17.29, 41.45], [1.58, 11.28, 41.33], [2.8, 14.74, 39.27], [0.49, 10.36, 39.15], [5.4, 13.84, 39.14], [5.38, 11.09, 39.02], [1.71, 11.08, 36.96], [6.61, 17.29, 36.83], [1.73, 13.83, 36.83], [6.48, 14.74, 36.7], [5.25, 11.28, 34.64], [5.38, 13.82, 34.53], [2.96, 17.3, 34.52], [2.93, 14.55, 34.39], [6.56, 14.57, 32.31], [1.68, 13.9, 32.21], [6.6, 17.32, 32.24], [1.66, 11.33, 32.17], [2.68, 14.39, 29.81], [2.97, 17.18, 29.7], [5.45, 13.95, 29.78], [5.61, 11.18, 29.92], [2.06, 12.05, 28.12], [6.04, 17.06, 28.04], [1.76, 14.64, 26.93], [6.24, 14.63, 27.17]], "largest_force_eV_per_A": 0.067}, "notes_on_the_results": {"warnings": ["Cs₂TeCl₆'s bare levels, and so the dipole, are those of its partly filled plane, and may be far from a real surface's. So may the line-up, where the crystals hardly bond.", "r²SCAN all but closes ZnSnSb₂'s gap, so its edges are less sure.", "The joined cell has next to no gap in r²SCAN, so the offsets depend on how the states there are filled.", "The joined cell has rearranged, moving an atom of Cl in Cs₂TeCl₆ by 1.4 Å, and another search could end elsewhere.", "The crystals have begun to react or mix, and the values include that. These atoms have lost at least half of their shortest bonds to their own crystal, and are bonded to the other: 1 Cl of Cs₂TeCl₆ (from Te to Sn)."]}, "run_times": ["structure search with the learned potential PET-MAD and D3 (210 atoms): 427 s on 16 vCPUs (AMD EPYC).", "r²SCAN+rVV10 potentials and edges of a bulk crystal in our DFT code, 2 runs (8 to 9 atoms): 7 to 10 s each on 16 vCPUs (AMD EPYC).", "HSE06 band edges of a bulk crystal in our DFT code, 2 runs (8 to 9 atoms): 10 to 34 s each on 16 vCPUs (AMD EPYC, Intel Xeon).", "r²SCAN+rVV10 relaxation of a slab in our DFT code, 3 runs (90 to 210 atoms): 124 to 3,474 s each on 16 vCPUs (Intel Xeon).", "r²SCAN+rVV10 single point of a slab in our DFT code (210 atoms): 589 s on 60 vCPUs (Intel Xeon).", "r²SCAN+rVV10 single point of a slab in our DFT code, 2 runs (90 to 120 atoms): 107 to 242 s each on 16 vCPUs (Intel Xeon)."]}